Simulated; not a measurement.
{"property": "how strain changes a point defect's energies", "host": "rock-salt MgO", "formula": "MgO", "defect": "Li on a site of Mg paired with N on a site of O", "symbol": "Li_Mg–N_O", "method": "Plane-wave PAW DFT, in a supercell of 160 sites with one k-point away from Γ, Gaussian smearing of 0.01 eV and no symmetry, at 0 K and without vibrations, dispersion or spin–orbit coupling. Each charge starts from its own lowest site, structure and spin, which a search of many sites, rebonded shapes and random moves had found in r²SCAN and HSE06, without strain and with an older build. HSE06 relaxed the atoms to 0.005 eV/Å without strain, and to 0.01 at each strain of the series. DD-r²SCAN and r²SCAN each moved the atoms again, without strain. Each method has its own lattice and elastic constants, and its cutoff's middle is 510 eV in HSE06, 570 eV in DD-r²SCAN and 570 eV in r²SCAN. DD-r²SCAN is a dielectric-dependent global hybrid on r²SCAN, whose 33.3% of exact exchange is the inverse of r²SCAN's optical permittivity. G₀W₀ gives only the slope of the host's gap, on r²SCAN's orbitals and lattice and among 6×6×6 k-points. Each relaxed cell was searched for lower electronic states, with an open shell's net spin held. A strained one starts from the unstrained structure and magnetic order, so another form may come lower under strain. Dipoles come from the stress less the perfect supercell's, averaged over the defect's own symmetry. Charged formation energies have Kumagai and Oba's correction, with r²SCAN's static permittivity and its slope in the strain. Their dipoles take the band edge's own slope, in place of the program's estimated offset.", "known_error": "Against measurements, and as a share of their mean size, HSE06 missed the volumes of 12 dopants in Si, Ge, GaAs and diamond by 20% on average, the pressure shifts of 16 levels in Si, Ge, GaAs and InP by 19%, and the traceless dipoles of 6 defects in Si and diamond by 26%, with every clear sign right. Most of those levels' shifts are largely the band's own. No other host was checked, and so no oxide or nitride.", "definitions": "Strain and stress are positive in tension. The conventional cell's a lies along x and its b in the plane of x and y, and tensors are listed as xx, yy, zz, yz, xz and xy. The elastic dipole is minus the formation energy's slope in the strain, with the atoms' chemical potentials fixed. The relaxation volume is that energy's slope in the pressure, where 1 Å³ is 6.24 meV/GPa. It's the crystal's change of volume at a fixed number of sites. An atom's listed neighbours are only its nearest, and may leave out bonds that are over about a tenth longer. A charged defect's values depend on where its electrons go, and have the Fermi level tied to the valence band's top unless they name the conduction band. Where a strain splits either edge, dipoles and slopes take its mean, while the series takes the highest valence state and the lowest conduction one. Under biaxial strain the crystal is a film on the named plane with a free face, and under uniaxial stress a bar along the named direction with free sides, both by linear elasticity. Slopes are for the printed orientation under each equivalent plane or direction. The series takes at each sign the one that lowers the energy most, as if the defect could turn. Each charge is oriented and turned by itself, so the difference of two charges' printed slopes needn't be a level's.", "notes": ["By the search it can also take the charge -2, at which it wasn't strained.", "All the methods share a supercell and k-point that needn't have the host's symmetry. Where an unpaired electron has nearly equal orbitals to choose from, that can pick one or turn the dipole.", "In HSE06 the correction for the charge's images gives +5 Å³ of the relaxation volume of the charge +3, which is less sure for that."], "host_crystal": {"space_group": "Fm-3m", "a_b_c_Å": {"HSE06": [4.202, 4.202, 4.202], "DD-r²SCAN": [4.166, 4.166, 4.166], "r²SCAN": [4.204, 4.204, 4.204]}, "volume_per_atom_Å3": {"HSE06": 9.27, "DD-r²SCAN": 9.04, "r²SCAN": 9.29}, "bulk_modulus_GPa": {"HSE06": 167, "DD-r²SCAN": 181, "r²SCAN": 167}, "elastic_constants_in_HSE06_GPa": {"C11": 306, "C12": 97, "C44": 155}, "band_gap_eV": {"HSE06": 6.55, "DD-r²SCAN": 8.94, "r²SCAN": 5.69}, "gap_under_pressure_meV_per_GPa": {"HSE06": 64.5, "DD-r²SCAN": 64.7, "r²SCAN": 61.2, "G₀W₀": 73.0}, "dipole_to_add_per_unit_charge_for_the_conduction_band_in_HSE06_eV": [10.8, 10.8, 10.8, 0.0, 0.0, 0.0]}, "states": [{"charge": 3, "net_spin_μB": 1, "structure_in_HSE06": {"point_group_within_0.04_Å": "m", "in_words": "One Li has 3 O at 1.83 to 1.85 Å, 1 N at 1.86 Å and 3 Mg at 2.44 to 2.45 Å, and lies 0.76 Å from a site of Mg, which in the perfect crystal has 6 neighbours at a mean 2.10 Å. One N lies between the sites, with 2 O at 1.35 Å and 1 Li at 1.86 Å. A site of O, which in the perfect crystal has 6 neighbours at a mean 2.10 Å, is empty, with 5 Mg at 2.28 to 2.31 Å and 1 Li at 2.60 Å from its middle. The host's other largest moves are O by 0.41 Å and O by 0.41 Å. The largest moments, in μB, are 0.53 on N, 0.17 on O and 0.17 on O.", "nearest_atoms_Å": ["Li -1.21 -0.50 -0.50", "N -0.10 0.55 0.55", "O -0.64 1.73 0.15", "O -0.64 0.15 1.72", "O -0.79 -0.08 -2.23", "O -0.79 -2.24 -0.08", "O -2.96 -0.07 -0.07", "Mg 1.27 -0.07 -2.33", "Mg 1.27 -2.33 -0.07", "Mg 1.44 2.24 -0.03", "Mg 1.44 -0.03 2.23", "Mg 3.62 -0.06 -0.06", "Mg -0.79 -2.20 -2.20", "Mg -2.93 -0.06 -2.19", "Mg -2.93 -2.20 -0.06"]}, "Bader_charges_and_volumes_in_HSE06": "Li +0.86 e and 2.4 Å³; N +0.04 e and 10.4 Å³; the perfect host's Mg +1.74 e and 4.5 Å³; the perfect host's O -1.74 e and 14.1 Å³", "elastic_dipole_eV": {"HSE06": [15.1, 16.6, 16.6, 6.6, 3.1, 3.1], "DD-r²SCAN": [15.3, 16.8, 16.8, 6.9, 3.2, 3.2], "r²SCAN": [15.4, 16.7, 16.7, 6.5, 3.0, 3.0]}, "relaxation_volume_Å3": {"HSE06": 15.5, "DD-r²SCAN": 14.5, "r²SCAN": 15.6}, "relaxation_volume_with_the_Fermi_level_at_the_conduction_band_Å3": {"HSE06": 46.5, "DD-r²SCAN": 45.6, "r²SCAN": 45.0}, "slopes_of_the_formation_energy": {"meV_per_%_of_biaxial_strain": {"(0 0 1), (0 1 0)": {"HSE06": -212, "DD-r²SCAN": -220, "r²SCAN": -218}, "(1 0 0)": {"HSE06": -236, "DD-r²SCAN": -245, "r²SCAN": -239}}, "meV_per_%_of_strain_under_uniaxial_stress": {"[1 1 0], [1 0 1]": {"HSE06": -133, "DD-r²SCAN": -137, "r²SCAN": -135}, "[1 -1 0], [1 0 -1]": {"HSE06": -69, "DD-r²SCAN": -69, "r²SCAN": -72}, "[0 1 1]": {"HSE06": -181, "DD-r²SCAN": -188, "r²SCAN": -182}, "[0 1 -1]": {"HSE06": -44, "DD-r²SCAN": -42, "r²SCAN": -45}}}}, {"charge": 0, "net_spin_μB": 2, "structure_in_HSE06": {"point_group_within_0.04_Å": "mm2", "in_words": "One Li has 1 O at 1.96 Å, 4 O at 2.16 Å, 1 N at 2.27 Å and 4 Mg at 2.81 Å, and lies 0.19 Å from a site of Mg, which in the perfect crystal has 6 neighbours at a mean 2.10 Å. One N has 5 Mg at 2.19 to 2.25 Å and 1 Li at 2.27 Å, and lies on a site of O, which in the perfect crystal has 6 neighbours at a mean 2.10 Å. The largest moments, in μB, are 1.42 on N.", "nearest_atoms_Å": ["Li 0.00 0.00 1.14", "N 0.00 0.00 -1.14", "O 0.00 0.00 3.09", "O 0.01 2.15 0.93", "O -2.15 -0.01 0.93", "O -0.01 -2.15 0.93", "O 2.15 0.01 0.93", "Mg 2.19 0.04 -1.12", "Mg -2.19 -0.04 -1.12", "Mg 0.04 2.19 -1.12", "Mg -0.04 -2.19 -1.12", "Mg 0.00 0.00 -3.38", "Mg -2.08 0.00 3.02", "Mg 0.00 2.08 3.02", "Mg 0.00 -2.08 3.02", "Mg 2.08 0.00 3.02"]}, "Bader_charges_and_volumes_in_HSE06": "Li +0.89 e and 2.9 Å³; N -1.08 e and 14.9 Å³", "elastic_dipole_eV": {"HSE06": [3.1, 3.1, 2.3, 0.0, 0.0, 3.3], "DD-r²SCAN": [3.5, 3.5, 2.6, 0.0, 0.0, 3.4], "r²SCAN": [2.8, 2.8, 1.9, 0.0, 0.0, 3.3]}, "relaxation_volume_Å3": {"HSE06": 2.7, "DD-r²SCAN": 2.9, "r²SCAN": 2.4}, "slopes_of_the_formation_energy": {"meV_per_%_of_biaxial_strain": {"(0 0 1)": {"HSE06": -47, "DD-r²SCAN": -56, "r²SCAN": -44}, "(0 1 0), (1 0 0)": {"HSE06": -34, "DD-r²SCAN": -40, "r²SCAN": -29}}, "meV_per_%_of_strain_under_uniaxial_stress": {"[1 1 0]": {"HSE06": -57, "DD-r²SCAN": -62, "r²SCAN": -56}, "[1 -1 0]": {"HSE06": 12, "DD-r²SCAN": 10, "r²SCAN": 14}, "[1 0 -1], [0 1 1], [1 0 1], [0 1 -1]": {"HSE06": -16, "DD-r²SCAN": -19, "r²SCAN": -14}}}}, {"charge": -1, "net_spin_μB": 1, "structure_in_HSE06": {"point_group_within_0.04_Å": "4mm", "in_words": "One Li has 5 O at 2.04 to 2.17 Å, 1 N at 2.23 Å and 8 Mg at 2.85 to 2.93 Å, and lies on a site of Mg, which in the perfect crystal has 6 neighbours at a mean 2.10 Å. One N has 5 Mg at 2.10 to 2.14 Å and 1 Li at 2.23 Å, and lies on a site of O, which in the perfect crystal has 6 neighbours at a mean 2.10 Å. The largest moments, in μB, are 0.72 on N.", "nearest_atoms_Å": ["Li 0.00 1.12 0.00", "N 0.00 -1.12 0.00", "O 0.00 3.15 0.00", "Mg -2.10 -1.07 0.00", "Mg 0.00 -1.07 -2.10", "Mg 2.10 -1.07 0.00", "Mg 0.00 -1.07 2.10", "Mg 0.00 -3.26 0.00", "O 0.00 1.01 2.16", "O -2.16 1.01 0.00", "O 0.00 1.01 -2.16", "O 2.16 1.01 0.00", "Mg -2.08 3.07 0.00", "Mg 0.00 3.07 2.08", "Mg 2.08 3.07 0.00", "Mg 0.00 3.07 -2.08", "Mg -2.07 0.99 2.07", "Mg 2.07 0.99 -2.07", "Mg -2.07 0.99 -2.07", "Mg 2.07 0.99 2.07"]}, "Bader_charges_and_volumes_in_HSE06": "Li +0.89 e and 2.9 Å³; N -1.72 e and 15.8 Å³", "elastic_dipole_eV": {"HSE06": [3.6, 3.2, 3.6, 0.0, 0.0, 0.0], "DD-r²SCAN": [4.0, 3.4, 4.0, 0.0, 0.0, 0.0], "r²SCAN": [3.5, 2.8, 3.5, 0.0, 0.0, 0.0]}, "relaxation_volume_Å3": {"HSE06": 3.4, "DD-r²SCAN": 3.4, "r²SCAN": 3.2}, "relaxation_volume_with_the_Fermi_level_at_the_conduction_band_Å3": {"HSE06": -7.0, "DD-r²SCAN": -7.0, "r²SCAN": -6.6}, "slopes_of_the_formation_energy": {"meV_per_%_of_biaxial_strain": {"(0 0 1), (1 0 0)": {"HSE06": -45, "DD-r²SCAN": -50, "r²SCAN": -42}, "(0 1 0)": {"HSE06": -53, "DD-r²SCAN": -61, "r²SCAN": -53}}, "meV_per_%_of_strain_under_uniaxial_stress": {"[1 1 0], [1 -1 0], [0 1 1], [0 1 -1]": {"HSE06": -22, "DD-r²SCAN": -23, "r²SCAN": -20}, "[1 0 -1], [1 0 1]": {"HSE06": -25, "DD-r²SCAN": -28, "r²SCAN": -25}}}}], "levels": [{"transition": "(+3/0)", "above_the_valence_band_eV": {"HSE06": 1.25, "DD-r²SCAN": 2.09, "r²SCAN": 0.27}, "growth_of_its_distance_from_the_valence_band_meV_per_GPa": {"HSE06": -27, "DD-r²SCAN": -24, "r²SCAN": -28}, "growth_of_its_distance_from_the_conduction_band_meV_per_GPa": {"HSE06": 91, "DD-r²SCAN": 89, "r²SCAN": 89}}, {"transition": "(0/-1)", "above_the_valence_band_eV": {"HSE06": 1.71, "DD-r²SCAN": 2.81, "r²SCAN": 1.03}, "growth_of_its_distance_from_the_valence_band_meV_per_GPa": {"HSE06": 4, "DD-r²SCAN": 3, "r²SCAN": 5}, "growth_of_its_distance_from_the_conduction_band_meV_per_GPa": {"HSE06": 60, "DD-r²SCAN": 61, "r²SCAN": 56}}], "agreement_of_the_methods": "Each of the defect's volumes and slopes has 3 methods. Of the 24 that aren't close to zero, they agree on every sign, and their range is a median 9% of the largest size. They agree on the order of the charges' volumes.", "series_in_HSE06": {"hydrostatic_pressure": {"volume_change_%": [-1.5, 0.0, 1.5], "pressure_GPa": [2.59, 0.0, -2.42], "band_gap_eV": [6.718, 6.554, 6.395], "charge_+3": {"change_in_formation_energy_meV": [235, 0, -238], "the_same_at_the_conduction_band_meV": [726, 0, -716], "mean_distance_from_Li_to_its_3_nearest_O_Å": [1.829, 1.84, 1.853], "mean_distance_from_N_to_its_2_nearest_O_Å": [1.354, 1.354, 1.354]}, "charge_0": {"change_in_formation_energy_meV": [41, 0, -44], "mean_distance_from_Li_to_its_5_nearest_O_Å": [2.105, 2.118, 2.132], "mean_distance_from_N_to_its_5_nearest_Mg_Å": [2.193, 2.206, 2.219]}, "charge_-1": {"change_in_formation_energy_meV": [51, 0, -53], "mean_distance_from_Li_to_its_5_nearest_O_Å": [2.125, 2.138, 2.151], "mean_distance_from_N_to_its_5_nearest_Mg_Å": [2.095, 2.106, 2.117]}, "(+3/0)_above_the_valence_band_eV": [1.183, 1.248, 1.312], "(0/-1)_above_the_valence_band_eV": [1.715, 1.705, 1.696]}, "biaxial_strain_on_(0 0 1)_unless_another_is_named": {"strain_%": [-2.0, -1.0, 0.0, 1.0, 2.0], "stress_GPa": [-7.76, -3.63, 0.0, 3.2, 6.02], "volume_change_per_unit_strain": 1.36, "band_gap_eV": [6.792, 6.671, 6.554, 6.392, 6.232], "rise_of_the_valence_top_beyond_its_mean_slope_meV": [51, 29, 0, 15, 28], "charge_+3": {"plane": ["(0 0 1)", "(0 0 1)", null, "(1 0 0)", "(1 0 0)"], "change_in_formation_energy_meV": [534, 286, 0, -196, -410], "the_same_at_the_conduction_band_meV": [1247, 636, 0, -683, -1377], "mean_distance_from_Li_to_its_3_nearest_O_Å": [1.818, 1.829, 1.84, 1.851, 1.861], "mean_distance_from_N_to_its_2_nearest_O_Å": [1.353, 1.353, 1.354, 1.354, 1.353]}, "charge_0": {"plane": ["(0 1 0)", "(0 1 0)", null, "(0 0 1)", "(0 0 1)"], "change_in_formation_energy_meV": [48, 28, 0, -49, -100], "mean_distance_from_Li_to_its_5_nearest_O_Å": [2.101, 2.109, 2.118, 2.137, 2.157], "mean_distance_from_N_to_its_5_nearest_Mg_Å": [2.19, 2.198, 2.206, 2.224, 2.241]}, "charge_-1": {"plane": ["(0 0 1)", "(0 0 1)", null, "(0 1 0)", "(0 1 0)"], "change_in_formation_energy_meV": [21, 12, 0, -70, -143], "mean_distance_from_Li_to_its_5_nearest_O_Å": [2.121, 2.13, 2.138, 2.157, 2.177], "mean_distance_from_N_to_its_5_nearest_Mg_Å": [2.09, 2.098, 2.106, 2.119, 2.132]}, "(+3/0)_above_the_valence_band_eV": [1.085, 1.162, 1.248, 1.297, 1.351], "(0/-1)_above_the_valence_band_eV": [1.678, 1.689, 1.705, 1.684, 1.662]}, "uniaxial_stress_along_[1 1 0]_unless_another_is_named": {"strain_%": [-1.0, 0.0, 1.0], "stress_GPa": [-3.36, 0.0, 3.15], "volume_change_per_unit_strain": 0.65, "band_gap_eV": [6.59, 6.554, 6.438], "rise_of_the_valence_top_beyond_its_mean_slope_meV": [33, 0, 45], "charge_+3": {"direction": ["[0 1 -1]", null, "[0 1 1]"], "change_in_formation_energy_meV": [135, 0, -46], "the_same_at_the_conduction_band_meV": [242, 0, -396], "mean_distance_from_Li_to_its_3_nearest_O_Å": [1.834, 1.84, 1.843], "mean_distance_from_N_to_its_2_nearest_O_Å": [1.353, 1.354, 1.353]}, "charge_0": {"direction": ["[1 -1 0]", null, "[1 1 0]"], "change_in_formation_energy_meV": [-15, 0, -58], "mean_distance_from_Li_to_its_5_nearest_O_Å": [2.109, 2.118, 2.128], "mean_distance_from_N_to_its_5_nearest_Mg_Å": [2.197, 2.206, 2.214]}, "charge_-1": {"direction": ["[1 1 0]", null, "[1 0 -1]"], "change_in_formation_energy_meV": [-18, 0, -71], "mean_distance_from_Li_to_its_5_nearest_O_Å": [2.135, 2.138, 2.147], "mean_distance_from_N_to_its_5_nearest_Mg_Å": [2.103, 2.106, 2.112]}, "(+3/0)_above_the_valence_band_eV": [1.197, 1.248, 1.244], "(0/-1)_above_the_valence_band_eV": [1.702, 1.705, 1.692]}}, "run_times": ["HSE06 relaxation and search for lower states of the perfect supercell, in the DFT code (160 atoms): 27 s on one H100.", "HSE06 relaxation and search for lower states, in the DFT code, 3 runs (160 atoms): 29 to 39 s each on one H100.", "HSE06 relaxations and searches for lower states under strain of the perfect supercell, in the DFT code, 2 runs (160 atoms): 40 to 42 s each on one H100.", "HSE06 relaxations and searches for lower states under strain of the perfect supercell, in the DFT code, 7 runs (160 atoms): 38 to 85 s each on one H200.", "HSE06 relaxations and searches for lower states under strain, in the DFT code, 3 runs (160 atoms): 174 to 259 s each on one H100.", "DD-r²SCAN relaxation and search for lower states of the perfect supercell, in the DFT code (160 atoms): 33 s on one H200.", "DD-r²SCAN relaxation and search for lower states, in the DFT code, 3 runs (160 atoms): 41 to 51 s each on one H100.", "r²SCAN relaxation and search for lower states of the perfect supercell, in the DFT code (160 atoms): 104 s on 8 vCPUs (AMD EPYC).", "r²SCAN relaxation and search for lower states, in the DFT code, 3 runs (160 atoms): 217 to 572 s each on 8 vCPUs (AMD EPYC 9755)."]}